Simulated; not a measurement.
{"title": "Ca dissolved in ordered Ti₂CN", "series": ["Ca in conducting nitrides, on a metal's site", "Guests in ordered Ti₂CN, on the Ti site"], "method": "Plane-wave PAW DFT in our DFT code, in a neutral periodic cell of the ideal crystal, of fixed size, at 0 K, with no zero-point energy or spin–orbit coupling. The learned potential PET-OMat-S 1.0 proposed starting structures, and gives none of the values. r²SCAN relaxed them with quicker settings: a 2×2×2 k-mesh, a smearing of 0.2 eV, coarser grids, larger cores for a host's late metals, and plane waves that fade out around 390 eV. r²SCAN's energies are single points at those structures, on a 6×6×6 mesh (interpolated from a coarser one) with that cutoff at 510 eV and a search for lower electronic and magnetic states, and are extrapolated from a smearing of 0.1 eV to none. PBEsol, RPBE and optB86b-vdW gave single points on the coarse mesh, with spin only where r²SCAN has moments and with those structures stretched to each one's own lattice, and take r²SCAN's correction for the mesh.", "definitions": "A solution energy is that of putting one guest atom in the crystal, and is positive where that costs energy. The guest comes from face-centred cubic Ca. A removed host atom joins its own pure element (hexagonal close-packed Ti; diamond; N₂ gas), so energies for different sites aren't for one equilibrium. A relaxation volume is by how much the defect would swell the crystal at a fixed shape (which the bulk modulus also assumes), from the cell's pressure. The strain energy is roughly what that swelling would take off the solution energy, and hasn't been taken off.", "known_errors": "These solution energies haven't been checked against measurements. In tests, a final mesh 1.6 times as dense moved 9 solution energies by 0.03 eV on average (0.9% of their size, and 0.06 eV at most). Cells of twice the size moved 15 solution energies by 0.05 eV on average (1.4% of their size, and 0.19 eV at most). VASP in our DFT code's place moved 9 solution energies by 0.01 eV on average (0.3% of their size, and 0.03 eV at most).", "host": {"name": "ordered Ti₂CN", "structure": "rock salt with C and N in the γ-LiFeO₂ order, as a model of the random alloy", "space_group": "I4_1/amd (141)", "r²SCAN lattice constants, Å": [4.272, 4.272, 8.582], "r²SCAN bulk modulus, GPa": 280, "supercell": "128 sites, at least 12.08 Å from their images", "formation energy, eV per atom": {"r²SCAN": -1.54, "PBEsol": -1.47, "RPBE": -1.24, "optB86b-vdW": -1.49}, "r²SCAN mean Bader charges, e": {"Ti": 1.83, "C": -1.9, "N": -1.76}}, "sites": {"on the Ti site": {"solution energy, eV": {"against pure Ti": {"r²SCAN": 3.57, "PBEsol": 3.69, "RPBE": 3.55, "optB86b-vdW": 3.44}}, "agreement": "r²SCAN, PBEsol, RPBE and optB86b-vdW put it from 3.44 to 3.69 eV, a spread of 7% of r²SCAN's value.", "in r²SCAN": {"guest's nearest atoms' distances, Å": {"N": [2.23, 2.26, 2.26], "C": [2.26, 2.26, 2.31]}, "guest's Bader charge, e": 1.27, "guest's Bader volume, Å³": 9.3, "guest's moment, μB": 0.0, "relaxation volume, Å³": 7.8, "those distances in the perfect crystal, Å": {"C": [2.12, 2.14, 2.14], "N": [2.14, 2.14, 2.17]}, "guest's distance from the site, Å": 0.07, "largest move of a host atom, Å": 0.13, "strain energy of the fixed cell, eV": 0.04, "atoms around the guest (x y z from it, Å)": "N 0.00 0.00 -2.23; C 0.00 -2.26 0.05; C 0.00 2.26 0.05; N 2.26 0.00 0.05; N -2.26 0.00 0.05; C 0.00 0.00 2.31; Ti -2.14 0.00 -2.13; Ti 2.14 0.00 -2.13; Ti 0.00 -2.18 -2.10; Ti 0.00 2.18 -2.10; Ti -2.14 -2.16 0.03; Ti 2.14 -2.16 0.03; Ti -2.14 2.16 0.03; Ti 2.14 2.16 0.03; Ti 0.00 -2.15 2.17; Ti 0.00 2.15 2.17; Ti 2.13 0.00 2.22; Ti -2.13 0.00 2.22"}}}, "run_times": ["r²SCAN relaxation of the perfect supercell, in our DFT code (128 atoms): 63 s on 16 vCPUs (AMD EPYC).", "r²SCAN single points at the full cutoff, on the fine mesh with a search for lower electronic states, and on the coarse mesh, in our DFT code (128 atoms): 909 s on 16 vCPUs (AMD EPYC).", "single points in PBEsol, RPBE, optB86b-vdW, in our DFT code (128 atoms): 143 s on 8 vCPUs (AMD EPYC).", "relaxations of a reference crystal or molecule in each functional, in our DFT code, 10 runs (2 to 8 atoms): 5 to 119 s each on 8 vCPUs (AMD EPYC).", "a search for single sites' forms with the learned potential PET-OMat-S 1.0, which only proposes structures (128 atoms): 68 s on 4 vCPUs (AMD EPYC).", "r²SCAN relaxations of one site, in our DFT code (128 atoms): 204 s on 8 vCPUs (Intel Xeon Platinum 8259CL).", "r²SCAN single points at the full cutoff, on the fine mesh with a search for lower electronic states, and on the coarse mesh, in our DFT code (128 atoms): 42 s on one H100.", "single points in PBEsol, RPBE, optB86b-vdW, in our DFT code (128 atoms): 18 s on one H100."]}